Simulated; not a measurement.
{"formula": "CaPdCl6", "space_group": "P-31c", "property": "Bader charges", "method": {"name": "r²SCAN+rVV10, with Bader's analysis of the density", "program": "our DFT code", "known_error": "In our tests on over 100 crystals, our DFT code's and VASP's mean charges of an element differed by 0.01 e in the median, and by about 0.3 e at most, in perchlorates, where our DFT code's match a calculation with all the electrons."}, "notes": ["A Bader charge is not an oxidation state: in a salt it's usually smaller, and in an alloy it also counts how the atoms share the space.", "Our own script averages the atoms' charges, and gives any maximum of the density on a bond between two like atoms of a non-metal or metalloid to those atoms.", "The remaining notes are on the crystal's structure and ground state.", "In our tests on compounds of Rh, Ir, Pd, Pt or Au with oxygen or a halogen, the gap in r²SCAN+rVV10 was typically 30 to 50% narrower than HSE06's, which may itself be too wide."], "values": {"mean_charges_e": {"Ca": 1.59, "Pd": 1.04, "Cl": -0.44}, "mean_basin_volumes_Å3": {"Ca": 13.1, "Pd": 12.7, "Cl": 30.1}}, "structure": {"cell": {"a": 6.491, "c": 11.368}, "sites": [["Ca", "2a", 0, 0, 0.25], ["Pd", "2c", "1/3", "2/3", 0.25], ["Cl", "12i", 0.041, 0.3784, 0.1284]], "relaxed_in": "r²SCAN+rVV10", "starting_structure": "a guess, made by putting other elements into another crystal's structure, and relaxing or resizing it with learned potentials"}, "ground_state": {"method": "r²SCAN+rVV10", "program": "our DFT code", "energy_above_hull_meV_per_atom": 0, "magnetic_order": "none"}, "notes_on_the_results": {"notes": ["The remaining notes are on the crystal's structure and ground state.", "The crystal's relaxation began in space group C2/c with 16 atoms in the primitive cell, and ended within 0.03 Å of the higher symmetry of space group P-31c."]}, "run_times": {"this_property": ["Our DFT code, r²SCAN+rVV10 single point with Bader charges (16 atoms, 96 k-points): 16 s on 16 vCPUs (Intel Xeon)."]}}